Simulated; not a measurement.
{"series": "Paramagnetic pairs with F on a site of C in 4H-SiC, at the charge +2", "what_changes": "its partner (a small v is a vacancy)", "about": "These values are gathered from the members' own records, and the series may have further members that aren't given here. A pair of members is compared in the methods that have both. The methods disagree on it if two put it in opposite orders, each by more than any stated margin, and it's otherwise too close to tell if one is within that margin. Signs are counted likewise. A percentage is null where the mean size is within the margin. Agreement between methods doesn't show that they're right.", "quantities": [{"quantity": "the principal hyperfine coupling of ¹³C, for the shell and along the axis where it's largest in HSE06, in MHz", "methods_and_checks": ["These are calculated by DFT in VASP, in HSE06, a dielectric-dependent PBE0, r²SCAN and PBEsol, all at HSE06's static structure, with no spin–orbit coupling. Even in the hybrids, a small isotropic part can be off by tens of per cent or more for that reason, as each record's tests on radicals show. Each cell has one k-point. For the same spin density a coupling goes as 1/S. Against measured couplings, HSE06's median error in size was 7% for nuclei other than transition-metal guests' own, which passed our check, and 39% for those, which missed it: d³ and d⁵ ions were too small, and the d⁷ and d⁸ ions of Co, Ni and Cu too large."], "members": [{"member": "C_Si, S = 1/2", "note": "on the hexagonal site of Si and the quasi-cubic site of C", "HSE06": 218.0, "DD-PBE0": 195.0, "r²SCAN": 275.0, "PBEsol": 140.0}, {"member": "V_Si, S = 1", "note": "on the hexagonal site of C and the quasi-cubic site of Si", "HSE06": -16.1, "DD-PBE0": -15.2, "r²SCAN": -14.0, "PBEsol": -13.9}, {"member": "v_C, S = 1/2", "note": "on the quasi-cubic site of C and the quasi-cubic site of C", "HSE06": 45.0, "DD-PBE0": 43.8, "r²SCAN": 48.0, "PBEsol": 41.2}, {"member": "v_Si, S = 3/2", "note": "on the hexagonal site of Si and the quasi-cubic site of C; another state is lower", "HSE06": 77.5, "DD-PBE0": 74.3, "r²SCAN": 95.7, "PBEsol": 66.1}], "agreement": {"margin": 1.0, "all methods": {"on_each_member's_sign": {"agree": 4, "disagree": 0}, "on_each_pair's_order": {"agree": 6, "disagree": 0}}, "DD-PBE0 against HSE06": {"on_each_member's_sign": {"agree": 4, "disagree": 0}, "on_each_pair's_order": {"agree": 6, "disagree": 0}, "mean_difference": -6.63, "mean_absolute_difference_as_percent_of_the_mean_size": 7.9, "mean_absolute_difference_in_changes_between_members_as_percent_of_their_mean_size": 10.0}, "r²SCAN against HSE06": {"on_each_member's_sign": {"agree": 4, "disagree": 0}, "on_each_pair's_order": {"agree": 6, "disagree": 0}, "mean_difference": 20.1, "mean_absolute_difference_as_percent_of_the_mean_size": 22.5, "mean_absolute_difference_in_changes_between_members_as_percent_of_their_mean_size": 24.5}, "PBEsol against HSE06": {"on_each_member's_sign": {"agree": 4, "disagree": 0}, "on_each_pair's_order": {"agree": 6, "disagree": 0}, "mean_difference": -22.8, "mean_absolute_difference_as_percent_of_the_mean_size": 26.8, "mean_absolute_difference_in_changes_between_members_as_percent_of_their_mean_size": 33.8}}}, {"quantity": "the principal hyperfine coupling of ²⁹Si, for the shell and along the axis where it's largest in HSE06, in MHz", "methods_and_checks": ["These are calculated by DFT in VASP, in HSE06, a dielectric-dependent PBE0, r²SCAN and PBEsol, all at HSE06's static structure, with no spin–orbit coupling. Even in the hybrids, a small isotropic part can be off by tens of per cent or more for that reason, as each record's tests on radicals show. Each cell has one k-point. For the same spin density a coupling goes as 1/S. Against measured couplings, HSE06's median error in size was 7% for nuclei other than transition-metal guests' own, which passed our check, and 39% for those, which missed it: d³ and d⁵ ions were too small, and the d⁷ and d⁸ ions of Co, Ni and Cu too large."], "members": [{"member": "C_Si, S = 1/2", "note": "on the hexagonal site of Si and the quasi-cubic site of C", "HSE06": -133.0, "DD-PBE0": -135.0, "r²SCAN": -139.0, "PBEsol": -137.0}, {"member": "V_Si, S = 1", "note": "on the hexagonal site of C and the quasi-cubic site of Si", "HSE06": -17.9, "DD-PBE0": -19.2, "r²SCAN": -21.1, "PBEsol": -21.9}, {"member": "v_C, S = 1/2", "note": "on the quasi-cubic site of C and the quasi-cubic site of C", "HSE06": -316.0, "DD-PBE0": -301.0, "r²SCAN": -330.0, "PBEsol": -273.0}, {"member": "v_Si, S = 3/2", "note": "on the hexagonal site of Si and the quasi-cubic site of C; another state is lower", "HSE06": 12.4, "DD-PBE0": 11.3, "r²SCAN": 12.5, "PBEsol": 9.16}], "agreement": {"margin": 1.0, "all methods": {"on_each_member's_sign": {"agree": 4, "disagree": 0}, "on_each_pair's_order": {"agree": 6, "disagree": 0}}, "DD-PBE0 against HSE06": {"on_each_member's_sign": {"agree": 4, "disagree": 0}, "on_each_pair's_order": {"agree": 6, "disagree": 0}, "mean_difference": 2.65, "mean_absolute_difference_as_percent_of_the_mean_size": 4.0, "mean_absolute_difference_in_changes_between_members_as_percent_of_their_mean_size": 4.7}, "r²SCAN against HSE06": {"on_each_member's_sign": {"agree": 4, "disagree": 0}, "on_each_pair's_order": {"agree": 6, "disagree": 0}, "mean_difference": -5.78, "mean_absolute_difference_as_percent_of_the_mean_size": 4.9, "mean_absolute_difference_in_changes_between_members_as_percent_of_their_mean_size": 4.1}, "PBEsol against HSE06": {"on_each_member's_sign": {"agree": 4, "disagree": 0}, "on_each_pair's_order": {"agree": 6, "disagree": 0}, "mean_difference": 7.94, "mean_absolute_difference_as_percent_of_the_mean_size": 11.3, "mean_absolute_difference_in_changes_between_members_as_percent_of_their_mean_size": 12.9}}}]}